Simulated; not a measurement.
{"formula": "ScMn2Sn2", "space_group": "I4/mmm", "property": "orbital make-up of the electronic states", "method": {"name": "r²SCAN, with Löwdin's projections of the states", "program": "our DFT code", "known_error": "In our tests on 61 crystals, our DFT code and VASP agreed within 0.05 eV on a centre and 1 point on a share nine times in ten, but another choice of orbitals often changes a share by 10 to 60% of itself, and typically moves a centre by 0.1 eV, or by 0.3 for an early metal's d and 0.7 for a metal's p."}, "notes": ["Our DFT code projects the states on free atoms' orbitals, made orthogonal by Löwdin's method, and our own script averages over energy, so counts and shares are approximate.", "A shell's centre is the mean energy of the middle 80% of its filled states, over all its element's atoms, and its marks are the means around their 10% and 90% points. Its count includes its share of the bonds, so a formally empty shell has one too.", "Energies are from the Fermi level, and states are counted down to −12 eV, or −17 for Sc 3d, Sn 5s and Sn 5p. A shell may have gaps between its marks, so its centre is a mean and needn't be a level. Weight in a distant band can pull a mark far out, and the centre too.", "Densities of states are of both spins, and are converged to about 5%, except beside narrow peaks and in dips. Those at the Fermi level are averaged over about 0.1 eV, so beside a steep edge they take in its tail.", "The rest of the states lies in shells that aren't named, such as most elements' outer s, or in no orbital, as between the atoms. Most metals' empty p shells aren't projected on, so their neighbours' counts and shares take in part of that weight.", "The d shell of Sc is wide enough to take in part of the neighbours' states, so its weight in the filled states and at the Fermi level can be too high.", "These states are calculated without spin–orbit coupling, which would split Sn 5p.", "The remaining notes are on the crystal's structure and ground state.", "r²SCAN can give a metal moments that are too large, or that the real one lacks, and can choose the wrong order.", "r²SCAN's large moments on Mn made several metals' volumes over 5% too large in our tests."], "values": {"filled_shells": {"Sc 3d": {"electrons_per_atom": 1.9, "centre_eV": -1.64, "lower_mark_eV": -5.3, "upper_mark_eV": -0.3}, "Mn 3d": {"electrons_per_atom": 5.6, "centre_eV": -3.34, "lower_mark_eV": -4.6, "upper_mark_eV": -1.3}, "Sn 5s": {"electrons_per_atom": 1.4, "centre_eV": -8.37, "lower_mark_eV": -10.0, "upper_mark_eV": -4.1}, "Sn 5p": {"electrons_per_atom": 3.4, "centre_eV": -3.2, "lower_mark_eV": -6.1, "upper_mark_eV": -1.0}}, "states_at_the_fermi_level_per_eV_per_atom": 0.48, "mean_states_per_eV_per_atom_in_ranges_from_the_fermi_level": {"−1.5 to 0 eV": 0.54, "−0.3 to 0 eV": 0.32, "0 to 0.3 eV": 0.91, "0 to 1.5 eV": 0.86}, "shares_at_the_fermi_level_percent": {"Mn 3d": 51, "Sc 3d": 28, "Sn 5p": 11, "Sn 5s": 1, "the rest": 9}, "states_at_the_fermi_level_per_eV_per_atom_of_its_element": {"Sc 3d": 0.65, "Mn 3d": 0.6, "Sn 5s": 0.016, "Sn 5p": 0.13}}, "structure": {"cell": {"a": 4.157, "c": 12.336}, "sites": [["Sc", "2a", 0, 0, 0], ["Mn", "4d", 0, 0.5, 0.25], ["Sn", "4e", 0, 0, 0.3897]], "relaxed_in": "r²SCAN", "starting_structure": "a guess, made by putting other elements into a known structure and scaling its cell"}, "ground_state": {"method": "r²SCAN", "program": "our DFT code", "energy_above_hull_meV_per_atom": 163, "magnetic_order": "ferromagnetic"}, "notes_on_the_results": {"notes": ["Within 1.5 eV of the Fermi level the density of states, per eV and atom and averaged over about 0.1 eV, is highest (1.72) at the upper end of that range. Within 1.5 eV of the Fermi level it is lowest (0.32) at −0.15 eV."]}, "run_times": {"this_property": ["Our DFT code, r²SCAN single point with density of states (5 atoms, 9×9×9 k-mesh, 17×17×17 k-mesh for the density of states, spin-polarised): 27 s on 16 vCPUs (AMD EPYC)."]}}